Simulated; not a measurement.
{"property": "segregation of a dopant, solute or vacancy to a planar fault", "host": "CdSe", "host_structure": "wurtzite", "fault": "I2 stacking fault on (0 0 0 1)", "guest": "Mn on a site of Cd, neutral", "series": ["Guests on sites of Cd at the I2 stacking fault on (0 0 0 1) in wurtzite CdSe"], "definition": "A segregation energy is that of the cell with the guest at a site, less that with it at the reference, 13.7 Å from the fault's middle. A negative one means that the fault binds the guest. The record is for this charge alone, which needn't be the stable one.", "method": "r²SCAN, with plane waves and PAW, in a fixed periodic cell of 192 sites, in which the faults lie 28 Å apart and the guest 15.0 Å from its images. The learned potential PET-MAD, which knows no charge, relaxed 20 starts, with the guest or its neighbours pushed off each site. r²SCAN relaxed every atom, from each ideal site, shaken and without symmetry. The plane waves faded out smoothly about a cutoff of 480 eV, with Gaussian smearing of 0.01 eV, and energies are taken to zero width. The k-mesh was 2×2×1, shifted off Γ. The DFT code's search for lower electronic states ran on each final structure, and included magnetic ones. HSE06 and PBEsol repeated the main sites as single points on r²SCAN's structures, at 360 and 360 eV. The structures were scaled by 0.992 for PBEsol, which brings the pure host to that functional's own volume. There is no spin–orbit coupling, and no vibration or temperature. Neighbours are listed out to 3.24 Å, or to 1.22 times the nearest one's distance if that is more.", "known_errors": "No segregation energy has been checked against a measurement. Wider or longer cells moved ten guests' energies by 0.003 eV (3%) on average, and at most by 0.019. A search with about three times the starts, and harder shakes, changed one of 32 cases drawn at random by over 0.01 eV: an interstitial H, by 0.08. None of those guests had a lone pair.", "segregation_energy_on_the_site_nearest_the_fault's_middle_eV": {"r2SCAN": 0.003, "HSE06": 0.006, "PBEsol": 0.004}, "agreement": "Every method is within 0.01 of zero.", "lowest_site_near_the_fault": {"height_ang": -3.1, "segregation_energy_eV": {"r2SCAN": 0.001, "HSE06": 0.002, "PBEsol": 0.002}}, "sites": [{"height_ang": 0.44, "segregation_energy_eV": {"r2SCAN": 0.003, "HSE06": 0.006, "PBEsol": 0.004}, "r2SCAN": {"without_the_guest": {"stacking": "cubic", "neighbours_ang": "4 Se at 2.657", "bader_charge_e": 0.82}, "neighbours_ang": "4 Se at 2.554", "move_off_the_site_ang": 0.0, "bader_charge_e": 1.14, "moment_muB": 4.53, "gap_on_a_mesh_that_misses_the_band_edges_eV": 1.75}}, {"height_ang": -3.1, "segregation_energy_eV": {"r2SCAN": 0.001, "HSE06": 0.002, "PBEsol": 0.002}, "r2SCAN": {"without_the_guest": {"stacking": "cubic", "neighbours_ang": "4 Se at 2.656", "bader_charge_e": 0.82}, "neighbours_ang": "4 Se at 2.554", "move_off_the_site_ang": 0.0, "bader_charge_e": 1.15, "moment_muB": 4.54, "gap_on_a_mesh_that_misses_the_band_edges_eV": 1.73}}, {"height_ang": 3.98, "segregation_energy_eV": {"r2SCAN": 0.002}, "r2SCAN": {"without_the_guest": {"stacking": "hexagonal", "neighbours_ang": "4 Se at 2.658", "bader_charge_e": 0.82}, "neighbours_ang": "4 Se at 2.555", "move_off_the_site_ang": 0.01, "bader_charge_e": 1.15, "moment_muB": 4.54, "gap_on_a_mesh_that_misses_the_band_edges_eV": 1.76}}, {"height_ang": 11.06, "segregation_energy_eV": {"r2SCAN": 0.0}, "r2SCAN": {"without_the_guest": {"stacking": "hexagonal", "neighbours_ang": "4 Se at 2.657", "bader_charge_e": 0.83}, "neighbours_ang": "4 Se at 2.555", "move_off_the_site_ang": 0.0, "bader_charge_e": 1.15, "moment_muB": 4.54, "gap_on_a_mesh_that_misses_the_band_edges_eV": 1.73}}, {"height_ang": -13.72, "role": "the reference", "stands_at_eV": 0.0, "r2SCAN": {"without_the_guest": {"stacking": "hexagonal", "neighbours_ang": "4 Se at 2.657", "bader_charge_e": 0.83}, "neighbours_ang": "4 Se at 2.555", "move_off_the_site_ang": 0.0, "bader_charge_e": 1.15, "moment_muB": 4.54, "gap_on_a_mesh_that_misses_the_band_edges_eV": 1.72}}], "change_in_the_fault's_energy_for_each_percent_of_those_sites_mJ_per_m2": {"about": "It's an estimate for dilute guests spread at random, with no segregation. One part sums the energies on the 3 atomic planes of Cd nearest the fault, and is uncertain by about 0.1, from the reference alone. The other is from the fault's own stress, as each per cent changes the lattice by −0.044%, taken as alike along all axes.", "r2SCAN": 0.0, "its_parts": {"from_the_sites": 0.1, "from_the_lattice": 0.0}}, "relaxation_volume_at_the_reference_from_the_cell's_pressure_r2SCAN_ang3": -7.6, "clean_fault_r2SCAN": {"energy_mJ_per_m2": 1.8, "expansion_along_the_normal_ang": 0.001, "volume_for_each_site_ang3": 28.87}, "perfect_crystal_r2SCAN": {"space_group": "P6_3mc (186)", "unstrained_cell_to_which_the_indices_refer": {"a_ang": 4.34, "b_ang": 4.34, "c_ang": 7.078, "alpha": 90.0, "beta": 90.0, "gamma": 120.0}, "bulk_modulus_at_fixed_shape_and_sites_GPa": 51, "unstrained_gap_eV": 1.11}, "structures_r2SCAN": {"about": "The atoms are those nearest the guest, in Å from it, with z along the fault's normal.", "cell_ang": [[13.02, -7.517, 0.0], [0.0, 15.034, 0.0], [-2.17, -1.253, 28.314]], "at_a_height_of_0.44_ang": ["Mn 0.000 0.000 0.000", "Se -2.087 -1.206 -0.846", "Se -0.001 -0.001 2.554", "Se 0.000 2.409 -0.846", "Se 2.087 -1.206 -0.846", "Cd 0.000 2.489 -3.511", "Cd -2.153 1.241 3.514", "Cd 2.152 1.242 3.515", "Cd -2.157 -1.246 -3.511", "Cd 2.157 -1.247 -3.511", "Cd -0.001 -2.486 3.514", "Cd 2.154 3.735 -0.008", "Cd 4.312 -0.004 -0.007", "Cd -4.312 -0.004 -0.007", "Cd -2.154 3.736 -0.007", "Cd -2.159 -3.734 -0.007", "Cd 2.159 -3.734 -0.007"], "at_the_reference": ["Mn 0.000 0.000 0.000", "Se -0.001 0.000 2.555", "Se 2.088 1.205 -0.846", "Se 0.000 -2.411 -0.846", "Se -2.088 1.205 -0.847", "Cd 2.151 1.241 3.517", "Cd 2.157 1.244 -3.511", "Cd 0.000 -2.491 -3.511", "Cd -0.001 -2.484 3.517", "Cd -2.152 1.243 3.517", "Cd -2.158 1.246 -3.512", "Cd 4.312 0.001 -0.006", "Cd -2.159 3.733 -0.006", "Cd 2.158 3.734 -0.007", "Cd -2.155 -3.737 -0.006", "Cd 2.155 -3.736 -0.006", "Cd -4.313 0.002 -0.007", "Se 0.000 0.000 -4.428"]}, "run_times": ["r²SCAN relaxation of the perfect crystal, in the DFT code (4 atoms): 20 s on 8 vCPUs (AMD EPYC).", "r²SCAN relaxation of a fault, with single points of it and of the perfect crystal, in the DFT code (16 atoms): 119 s on 16 vCPUs (Intel Xeon).", "a search of a guest's sites and forms on the learned potential PET-MAD (192 atoms): 87 s on 16 vCPUs (Intel Xeon).", "r²SCAN runs of the wide cell without a guest, in the DFT code, 2 runs (192 atoms): 108 to 441 s each on 16 vCPUs (Intel Xeon).", "r²SCAN relaxation and single point of a guest at one site, in the DFT code, 5 runs (192 atoms): 1,671 to 4,049 s each on 16 vCPUs (AMD EPYC, Intel Xeon).", "HSE06 single points on r²SCAN's structures, in the DFT code (192 atoms): 224 s on one H100.", "PBEsol search for the perfect crystal's volume, in the DFT code (4 atoms): 10 s on 8 vCPUs (Intel Xeon).", "PBEsol single points on r²SCAN's structures, in the DFT code, 3 runs (192 atoms): 464 to 1,156 s each on 16 vCPUs (AMD EPYC 9755, Intel Xeon)."]}